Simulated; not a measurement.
{"series": "Pt clusters on bare cubic TaN(100), distorted", "what_changes": "the number of atoms", "about": "These values are gathered from the members' own records, and the series may have further members that aren't given here. A pair of members is compared in the methods that have both. The methods disagree on it if two put it in opposite orders, each by more than any stated margin, and it's otherwise too close to tell if one is within that margin. Signs are counted likewise. A percentage is null where the mean size is within the margin. Agreement between methods doesn't show that they're right.", "quantities": [{"quantity": "binding of the last atom, against a lone adatom, in eV", "methods_and_checks": ["Slab DFT in our DFT code, on the lowest flat and heaped clusters that a search with learned potentials and DFT found. Each semilocal method relaxed those, and any hybrid's or VASP's values are single points. A positive binding is a gain. One that breaks or much stretches a bond of the slab counts as reacted, and is used only where no other was found, or where most clusters react. A cluster is heaped if an atom sits on top of others, or stands over 1.2 Å above one and clearly further from the slab, so an upright one counts. Any other is called flat, and can be tilted, puckered or even three-dimensional. Either may be a saddle. This method missed our own marks against measurements. In r²SCAN+rVV10, dimers' binding on metals had a median error of 47% (0.09 eV; always guessing the measured median gives 34%), too strong in 6 of 14, with the right sign in 10 of 11 changes over 0.1 eV. Lone atoms' binding, nearly all on metals, had a median error of 26% (0.53 eV; always guessing the measured median gives 15%), too strong in 21 of 26, with the right sign in 48 of 62 changes over 0.1 eV. Whether the flat cluster of six is the lower gave the observed wetting in 50 of 59 pairs, and wrongly said 'wets' in 9 and 'does not wet' in 0, while guessing that metals alone are wetted gets 50. No nitride, silica or passivated face was among these. The search can miss a form's lowest cluster, and the slab, its mesh or a sheet's cell can be too small. A search of twice the effort from another seed, on 25 random pairs whose surface mostly stays intact, ended over 0.1 eV lower for 8 of 129 structures and as much higher for 1 (by at most 1.2 eV, or 11% of that one's binding against free atoms). It found 6 forms that the first hadn't, and missed 3. With a denser mesh (and a metal one layer thicker) or a wider sheet, the binding per atom of 12 clusters of four against free atoms moved by at most 0.09 eV (2%). Heaped less flat moved by at most 0.11 eV (10% of its mean size), but for one case whose new search missed the lowest heap, by 2.0 eV."], "members": [{"member": "2 atoms", "note": "In r²SCAN+rVV10 its lone adatom is another, from a wider search. Its own record lists doubts.", "PBEsol": 0.6, "r²SCAN+rVV10": 0.48, "RPBE": 0.31}, {"member": "3 atoms", "note": "In r²SCAN+rVV10 its lone adatom is another, from a wider search. Its own record lists doubts.", "PBEsol": 1.03, "r²SCAN+rVV10": 1.02, "RPBE": 0.85}, {"member": "4 atoms", "note": "A reacted structure lies 0.9 eV lower in PBEsol. In r²SCAN+rVV10 its lone adatom is another, from a wider search. Its own record lists doubts.", "PBEsol": 0.76, "r²SCAN+rVV10": 0.74, "RPBE": 0.62}, {"member": "5 atoms", "note": "In r²SCAN+rVV10 its lone adatom is another, from a wider search. Its own record lists doubts.", "PBEsol": 1.09, "r²SCAN+rVV10": 0.99, "RPBE": 0.77}, {"member": "6 atoms", "note": "In r²SCAN+rVV10 its lone adatom is another, from a wider search. Its own record lists doubts.", "PBEsol": 1.43, "r²SCAN+rVV10": 1.51, "RPBE": 1.36}], "agreement": {"margin": 0.05, "all methods": {"on_each_member's_sign": {"agree": 5, "disagree": 0}, "on_each_pair's_order": {"agree": 9, "disagree": 1}}, "r²SCAN+rVV10 against PBEsol": {"on_each_member's_sign": {"agree": 5, "disagree": 0}, "on_each_pair's_order": {"agree": 9, "disagree": 0, "too_close_to_tell": 1}, "mean_difference": -0.034, "mean_absolute_difference_as_percent_of_the_mean_size": 6.7, "mean_absolute_difference_in_changes_between_members_as_percent_of_their_mean_size": 24.6}, "RPBE against PBEsol": {"on_each_member's_sign": {"agree": 5, "disagree": 0}, "on_each_pair's_order": {"agree": 9, "disagree": 1}, "mean_difference": -0.2, "mean_absolute_difference_as_percent_of_the_mean_size": 20.4, "mean_absolute_difference_in_changes_between_members_as_percent_of_their_mean_size": 32.7}}}, {"quantity": "energy per atom over the bulk metal, in eV", "methods_and_checks": ["Slab DFT in our DFT code, on the lowest flat and heaped clusters that a search with learned potentials and DFT found. Each semilocal method relaxed those, and any hybrid's or VASP's values are single points. A positive binding is a gain. One that breaks or much stretches a bond of the slab counts as reacted, and is used only where no other was found, or where most clusters react. A cluster is heaped if an atom sits on top of others, or stands over 1.2 Å above one and clearly further from the slab, so an upright one counts. Any other is called flat, and can be tilted, puckered or even three-dimensional. Either may be a saddle. This method missed our own marks against measurements. In r²SCAN+rVV10, dimers' binding on metals had a median error of 47% (0.09 eV; always guessing the measured median gives 34%), too strong in 6 of 14, with the right sign in 10 of 11 changes over 0.1 eV. Lone atoms' binding, nearly all on metals, had a median error of 26% (0.53 eV; always guessing the measured median gives 15%), too strong in 21 of 26, with the right sign in 48 of 62 changes over 0.1 eV. Whether the flat cluster of six is the lower gave the observed wetting in 50 of 59 pairs, and wrongly said 'wets' in 9 and 'does not wet' in 0, while guessing that metals alone are wetted gets 50. No nitride, silica or passivated face was among these. The search can miss a form's lowest cluster, and the slab, its mesh or a sheet's cell can be too small. A search of twice the effort from another seed, on 25 random pairs whose surface mostly stays intact, ended over 0.1 eV lower for 8 of 129 structures and as much higher for 1 (by at most 1.2 eV, or 11% of that one's binding against free atoms). It found 6 forms that the first hadn't, and missed 3. With a denser mesh (and a metal one layer thicker) or a wider sheet, the binding per atom of 12 clusters of four against free atoms moved by at most 0.09 eV (2%). Heaped less flat moved by at most 0.11 eV (10% of its mean size), but for one case whose new search missed the lowest heap, by 2.0 eV."], "members": [{"member": "2 atoms", "note": "In r²SCAN+rVV10 its lone adatom is another, from a wider search. Its own record lists doubts.", "PBEsol": 0.95, "r²SCAN+rVV10": 0.79, "RPBE": 0.47}, {"member": "3 atoms", "note": "In r²SCAN+rVV10 its lone adatom is another, from a wider search. Its own record lists doubts.", "PBEsol": 0.71, "r²SCAN+rVV10": 0.53, "RPBE": 0.23}, {"member": "4 atoms", "note": "A reacted structure lies 0.9 eV lower in PBEsol. In r²SCAN+rVV10 its lone adatom is another, from a wider search. Its own record lists doubts.", "PBEsol": 0.66, "r²SCAN+rVV10": 0.47, "RPBE": 0.18}, {"member": "5 atoms", "note": "In r²SCAN+rVV10 its lone adatom is another, from a wider search. Its own record lists doubts.", "PBEsol": 0.56, "r²SCAN+rVV10": 0.39, "RPBE": 0.11}, {"member": "6 atoms", "note": "In r²SCAN+rVV10 its lone adatom is another, from a wider search. Its own record lists doubts.", "PBEsol": 0.44, "r²SCAN+rVV10": 0.24, "RPBE": -0.03}], "agreement": {"margin": 0.04, "all methods": {"on_each_member's_sign": {"agree": 4, "disagree": 0, "too_close_to_tell": 1}, "on_each_pair's_order": {"agree": 10, "disagree": 0}}, "r²SCAN+rVV10 against PBEsol": {"on_each_member's_sign": {"agree": 5, "disagree": 0}, "on_each_pair's_order": {"agree": 10, "disagree": 0}, "mean_difference": -0.18, "mean_absolute_difference_as_percent_of_the_mean_size": 27.1, "mean_absolute_difference_in_changes_between_members_as_percent_of_their_mean_size": 8.5}, "RPBE against PBEsol": {"on_each_member's_sign": {"agree": 4, "disagree": 0, "too_close_to_tell": 1}, "on_each_pair's_order": {"agree": 10, "disagree": 0}, "mean_difference": -0.472, "mean_absolute_difference_as_percent_of_the_mean_size": 71.1, "mean_absolute_difference_in_changes_between_members_as_percent_of_their_mean_size": 6.0}}}, {"quantity": "heaped less flat, for the whole cluster (positive if flat is lower), in eV"}]}